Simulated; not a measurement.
{"property": "ideal tensile strength", "host": "Ni2Al3", "host_structure": "D5₁₃", "load": "tension along [0 0 0 1]", "series": ["Ideal strengths of D5₁₃ Ni2Al3", "The ideal strength of D5₁₃ crystals in tension along [0 0 0 1]"], "definition": "The crystal is stretched along [0 0 0 1], which is z, with its atoms and the other five stresses relaxed. The x axis is along [2 -1 -1 0]. The ideal strength is the first peak of the true stress against the engineering strain, along a path that keeps the cell's periodicity and the symmetry that the load leaves. It is an upper bound for a crystal with no defects, and real ones usually fail far below it.", "method": "r²SCAN, PBEsol and RPBE each relaxed the crystal and followed its own path, in VASP 6.6.1 (a patched build), in a cell of 5 atoms with 1,152 k-points and Methfessel–Paxton smearing of 0.2 eV. All values are from plane waves to 600 eV and the PAW datasets Ni_sv_GW and Al. Stresses were corrected for the basis's Pulay stress. An optimiser of ours relaxed whatever the load's symmetry leaves free, until what was left should change the stress by about 1% or 0.02 GPa, though a point, even the peak, can be some 6% high where the crystal is about to give way. The highest point was then nudged, within that symmetry, and relaxed again more tightly. A fall of under 2% or 0.12 GPa isn't counted as a peak. The peak is the highest calculated point, so its strain can be off by half a step, and its stress can be about 2% low. The runs had no spin, and at the highest stress a start from parallel moments found no lower state. r²SCAN's path was tested near its highest stress, and further back if it was unstable there. The test took the phonons by finite displacements (Phonopy), at the 6 wavevectors of a supercell of 30 atoms with 144 k-points, and long waves in every direction from the elastic constants under that stress. It misses instabilities at other wavevectors, and any that has healed by that strain. Wavevectors are in the conventional cell's reciprocal vectors. There is no spin–orbit coupling, zero-point motion or temperature.", "known_errors": "On the cases calculated so far, the main method missed its check against published measurements, most of them taken from abstracts or at second hand: the limit in tension should be at least the strength of the best whiskers, nanowires and sheets, and was 2.4 times that at the median of 31 axes. But it was over 10% below in 5, mostly fcc metals along [1 1 0], whose measurements are themselves doubtful. Over all, the order was right in 84% of the pairs whose measurements differ by over 30%. In a sample of cases, a finer k-mesh with less smearing moved most peaks by under 1%, but several metals' by up to 7%. Where a curve pauses, the mesh can also decide whether that pause counts as the first peak, and so change the value severalfold. Single points in a second code, our DFT code, on the same structures gave most peak stresses within 2%, and all over 1 GPa within 6%. A metal's first slope is less certain than its peak. ", "peak_stress_GPa": {"r2SCAN": 24.5, "PBEsol": 22.7, "RPBE": 20.2}, "agreement": "The methods span 4.3 GPa, or 19% of their mean size.", "strain_at_the_peak_percent": {"r2SCAN": 22.5, "PBEsol": 20.0, "RPBE": 20.0}, "how_the_path_ends": {"r2SCAN, PBEsol and RPBE": "The stress passes through a smooth peak."}, "earlier_instability": "In r²SCAN no tested phonon or long wave is clearly unstable at a strain of 17.5%, where the stress is 98% of its highest.", "peak_stress_over_modulus_under_this_load_r2SCAN": 0.082, "unstrained_crystal": {"space_group": "P-3m1 (164)", "conventional_cell_to_which_the_indices_refer": {"r2SCAN": {"a_ang": 4.002, "c_ang": 4.86, "gamma": 120.0}, "PBEsol": {"a_ang": 4.004, "c_ang": 4.864, "gamma": 120.0}, "RPBE": {"a_ang": 4.072, "c_ang": 4.942, "gamma": 120.0}}, "modulus_under_this_load_from_the_elastic_constants_r2SCAN_GPa": 298, "the_same_from_a_parabola_through_the_path's_first_three_points_r2SCAN_GPa": 300, "structure_r2SCAN": {"cell_ang": [[4.002, 0.0, 0.0], [-2.001, 3.466, 0.0], [0.0, 0.0, 4.86]], "atoms_ang": ["Ni 0.000 2.311 0.710", "Ni 2.001 1.155 4.150", "Al 0.000 0.000 0.000", "Al 0.000 2.311 3.151", "Al 2.001 1.155 1.709"]}}, "path_r2SCAN": {"columns": ["strain_percent", "stress_GPa", "energy_meV_per_atom", "volume_change_percent", "strain_along_x_percent", "strain_along_y_percent", "the_Ni–Al_bond_that_stretches_most_ang"], "rows": ["0.0 | 0.01 | 0.0 | 0.0 | 0.0 | 0.0 | 2.441", "1.0 | 2.86 | 1.2 | 0.6 | -0.2 | -0.2 | 2.465", "2.5 | 6.59 | 7.2 | 1.5 | -0.5 | -0.5 | 2.504", "5.0 | 11.8 | 26.4 | 3.0 | -1.0 | -1.0 | 2.568", "7.5 | 15.8 | 54.8 | 4.4 | -1.4 | -1.4 | 2.636", "10.0 | 18.8 | 90.1 | 5.8 | -1.9 | -1.9 | 2.707", "12.5 | 21.1 | 130.4 | 7.2 | -2.4 | -2.4 | 2.776", "15.0 | 22.7 | 174.0 | 8.5 | -2.9 | -2.9 | 2.848", "17.5 | 23.8 | 220.1 | 9.8 | -3.3 | -3.3 | 2.921", "20.0 | 24.4 | 267.4 | 11.3 | -3.7 | -3.7 | 3.01", "22.5 | 24.5 | 315.0 | 12.7 | -4.1 | -4.1 | 3.105", "25.0 | 24.0 | 361.6 | 14.0 | -4.5 | -4.5 | 3.194"]}, "tests_of_stability_r2SCAN": {"columns": ["strain_percent", "lowest_phonon", "stiffness_of_the_softest_long_wave_GPa"], "rows": ["17.5 | 1.97 THz at q = (0, 0, 0.5) | 26.0"]}, "path_PBEsol_strain_percent_and_stress_GPa": "0.0 -0.05; 1.0 2.66; 2.5 6.3; 5.0 11.1; 7.5 14.8; 10.0 17.7; 12.5 19.7; 15.0 21.2; 17.5 22.3; 20.0 22.7; 22.5 22.7; 25.0 22.3", "path_RPBE_strain_percent_and_stress_GPa": "0.0 -0.03; 1.0 2.39; 2.5 5.65; 5.0 10.0; 7.5 13.3; 10.0 15.8; 12.5 17.7; 15.0 19.0; 17.5 19.9; 20.0 20.2; 22.5 20.0; 25.0 19.4", "at_the_highest_stress_r2SCAN": {"space_group": "P-3m1 (164)", "stresses_xx_yy_zz_yz_xz_xy_GPa_tension_positive": [-0.01, -0.01, 24.5, 0.0, 0.0, 0.0], "bonds_in_the_cell_with_their_lengths_unstrained_and_here_ang": ["2 Ni–Al: 2.44 to 3.11", "2 Ni–Al: 2.42 to 2.85", "3 Al–Al: 2.72 to 2.98", "3 Ni–Ni: 2.71 to 2.82", "6 Al–Al: 2.87 to 2.97", "6 Ni–Al: 2.52 to 2.48", "6 Ni–Al: 2.42 to 2.38"], "structure": {"cell_ang": [[3.839, 0.0, 0.0], [-1.919, 3.324, 0.0], [0.0, 0.0, 5.954]], "atoms_ang": ["Ni 0.000 2.216 0.868", "Ni 1.919 1.108 5.086", "Al 0.000 0.000 0.000", "Al 0.000 2.216 3.973", "Al 1.919 1.108 1.981"]}}, "run_times": ["r²SCAN relaxation of the crystal, in VASP (5 atoms): 418 s on 32 vCPUs (AMD EPYC).", "r²SCAN relaxations along the path, in VASP (5 atoms): 1,245 s on 32 vCPUs (AMD EPYC).", "r²SCAN single point at the peak, and a trial of moments, in VASP (5 atoms): 181 s on 32 vCPUs (AMD EPYC).", "r²SCAN phonons and stiffness of the unstrained crystal, in VASP (30 atoms): 4,921 s on 32 vCPUs (AMD EPYC).", "r²SCAN phonons and stiffness of the strained crystal, in VASP (30 atoms): 5,596 s on 32 vCPUs (AMD EPYC).", "PBEsol relaxation of the crystal, in VASP (5 atoms): 74 s on 32 vCPUs (AMD EPYC).", "PBEsol relaxations along the path, in VASP (5 atoms): 460 s on 32 vCPUs (AMD EPYC).", "RPBE relaxation of the crystal, in VASP (5 atoms): 88 s on 32 vCPUs (AMD EPYC).", "RPBE relaxations along the path, in VASP (5 atoms): 423 s on 32 vCPUs (Intel Xeon)."]}